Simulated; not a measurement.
{"formula": "Sr6Ta2O11", "space_group": "P1", "property": "surface energy and band edges", "of": {"face": "(0 1 0)", "terminations": ["Sr (out of SrO), with Sr (out of SrO) at 0.24 Å, 2 O (out of SrTaO4) at 0.56 Å and O at 1.31 Å beneath it as cut", "SrO, with SrTaO2 (out of SrTaO4) at 0.58 Å, O (out of SrO) at 0.80 Å, O (out of SrO) at 1.16 Å and O at 1.27 Å beneath it as cut"]}, "method": {"name": "r²SCAN on a slab", "program": "dft"}, "notes": ["The cut isn't flat, but goes round some atoms.", "The cut breaks 20.2 Sr–O (2.41 to 2.93 Å) and 0.9 Ta–O (1.99 Å) bonds per nm², for the two new faces together.", "The slab's two sides differ, so its energy and stress are their means, and any pair of numbers is in the order of the terminations.", "The slab is bare and stoichiometric. A learned potential (PET-OMat) chose its cut.", "The values leave out spin–orbit coupling.", "The remaining notes are on the crystal's structure and ground state.", "In a wide-gap oxide of Ti, V, Nb, Ta, Mo or W, the gap in r²SCAN is typically 0 to 15% below the measured edge of absorption, by our tests."], "caution": "Some of these results are doubtful; see the notes after them.", "values": {"mean_surface_energy_J_per_m2": null, "ionisation_energy_eV": null, "electron_affinity_eV": null}, "structure": {"cell": {"a": 5.954, "b": 5.966, "c": 19.298, "alpha": 81.73, "beta": 82.44, "gamma": 60.07}, "sites": [["Sr", "1a", 0, 0, 0], ["Sr", "1a", 0.0256, 0.0806, 0.8167], ["Sr", "1a", 0.1771, 0.2619, 0.4031], ["Sr", "1a", 0.227, 0.3584, 0.2198], ["Sr", "1a", 0.3083, 0.3153, 0.031], ["Sr", "1a", 0.3883, 0.4431, 0.6894], ["Sr", "1a", 0.4731, 0.588, 0.5004], ["Sr", "1a", 0.5251, 0.634, 0.318], ["Sr", "1a", 0.6629, 0.7177, 0.9021], ["Sr", "1a", 0.6915, 0.7953, 0.7196], ["Sr", "1a", 0.8275, 0.8898, 0.53], ["Sr", "1a", 0.8763, 0.0434, 0.1891], ["Ta", "1a", 0.0281, 0.2448, 0.6099], ["Ta", "1a", 0.3413, 0.3997, 0.8602], ["Ta", "1a", 0.6735, 0.6795, 0.1099], ["Ta", "1a", 0.8482, 0.9567, 0.3596], ["O", "1a", 0.004, 0.6796, 0.1099], ["O", "1a", 0.0535, 0.5185, 0.796], ["O", "1a", 0.0815, 0.0699, 0.2971], ["O", "1a", 0.0965, 0.6712, 0.9241], ["O", "1a", 0.1481, 0.7036, 0.4169], ["O", "1a", 0.1602, 0.061, 0.5296], ["O", "1a", 0.1858, 0.4721, 0.5815], ["O", "1a", 0.2167, 0.1076, 0.6906], ["O", "1a", 0.2324, 0.1551, 0.9129], ["O", "1a", 0.4445, 0.6447, 0.8031], ["O", "1a", 0.4839, 0.8052, 0.0295], ["O", "1a", 0.5164, 0.0378, 0.1381], ["O", "1a", 0.5402, 0.5542, 0.1903], ["O", "1a", 0.5434, 0.2004, 0.3057], ["O", "1a", 0.5893, 0.1205, 0.7991], ["O", "1a", 0.6265, 0.2902, 0.925], ["O", "1a", 0.6256, 0.8415, 0.4226], ["O", "1a", 0.6985, 0.5753, 0.6103], ["O", "1a", 0.7523, 0.239, 0.4221], ["O", "1a", 0.8009, 0.0872, 0.6374], ["O", "1a", 0.8986, 0.3212, 0.0817], ["O", "1a", 0.9287, 0.6892, 0.2947]], "relaxed_in": "r²SCAN", "starting_structure": "a guess, made by putting other elements into another crystal's structure, and relaxing or resizing it with learned potentials", "slab": {"atoms": 114, "thickness_A": 15.4, "surface_cell": {"a": 5.95, "b": 19.3, "gamma": 97.6}}}, "ground_state": {"method": "r²SCAN", "program": "dft", "energy_above_hull_meV_per_atom": 0, "magnetic_order": "none"}, "notes_on_the_results": {"notes": ["As cut, the slab has an electric field inside, from a polar cut or from charge that passes between its sides, and it wasn't relaxed. Another termination of this face needn't have one. Such a field tilts a slab's levels, and makes its energy depend on its thickness. So its figures are unreliable, and none is given as a value."], "on_the_method": {"known_error": "None applies, since it gives no value."}}, "run_times": {"this_property": ["The learned potential PET-OMat, first guess at the structure, which DFT may not use (38 atoms): 19 s on 4 vCPUs (AMD EPYC).", "The learned potential PET-OMat, screening and relaxations of candidate slabs, 7 runs: from 2.2 min (at most 128 atoms, 1 face) to 11 min (at most 128 atoms, 16 faces) on 16 vCPUs, summing to 37 min.", "r²SCAN single point, 32 runs: from 14 s (38 atoms, 40 k-points) to 8.6 min (38 atoms, 480 k-points) on 16 vCPUs, summing to 1.8 h.", "r²SCAN single point, 2 runs (190 atoms, 30 k-points, cell with vacuum): 12 to 14 min each on 32 vCPUs (Intel Xeon).", "r²SCAN single point with band energies, 2 runs (38 atoms, 16 k-points, bands at 1 k-point): 7 to 19 s each on 16 vCPUs.", "HSE06 single point with band energies (38 atoms, 16 k-points, bands at 3 k-points): 2.5 min on 32 vCPUs (Intel Xeon).", "Together these used 54 vCPU-hours.", "These runs were for 11 cuts of its faces together."]}}